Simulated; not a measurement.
{"property": "migration barrier, by several methods", "host": "AlAs", "host_structure": "zinc-blende", "defect": "interstitial Ge", "charge": 0, "unpaired_electrons": 0, "definition": "The highest point of the lowest path that was found on which the guest can travel without end in at least one direction, counted from the defect's lowest form (a form is a relaxed local minimum), at a fixed charge and spin. As for diffusion in equilibrium, the path needn't pass through that form, though a guest that starts there has to get out of it first. The guest may take a host atom's site while that atom stays beside it (within 3.3 Å for the lowest form, unless the path has a lower one, and about 4.7 Å on the way, or 0.3 Å more in the larger cell). It leaves out the energy to form the defect, and any trapping at others. That path is r²SCAN's, for travel in all three dimensions. A rough first look in r²SCAN tried the charges +4, +2 and 0. This one was taken as the lowest of those over part of the gap. It needn't be the stable one at a given Fermi level.", "in_every_method": "The structures are r²SCAN's, in fixed supercells on the host's r²SCAN lattice, and the other methods' values are at those. A method shares the doubts of those that it builds on. There is no zero-point, thermal or spin–orbit term, and the two functionals have no added dispersion term. The values are for supercells with no spin polarisation, and a state with opposite moments on two parts of the defect can be lower.", "check_against_measurements": "The measured barriers were of guests and vacancies, mostly in silicon, all under 2.1 eV, and none of a halogen. RPA+ and CCSD(T) came no nearer than r²SCAN. The search can miss a lower form or path, which no later method would mend, and a measured barrier can include trapping or be along a harder direction.", "methods": [{"method": "r²SCAN", "program": "dft", "how": "Plane-wave PAW DFT, on the host's r²SCAN lattice, with the supercell fixed and all atoms free. Forms were relaxed from many starts and joined by climbing-image elastic bands, in r²SCAN at 420 eV, in 64 sites with 2×2×2 k-points. The search then went on from its low forms and hops in 216 sites with one mean-value k-point. In all it took 234 relaxations and 162 bands in r²SCAN. r²SCAN's barrier is from single points on the deciding structures, at 520 eV with 2×2×2 k-points. Those runs were made earlier, and aren't among the times below.", "known_error": "It missed 20 measured barriers in covalent semiconductors by 0.11 eV on average (at worst 0.75 too low).", "barrier_eV": 0.68}, {"method": "HSE06", "program": "dft", "how": "r²SCAN's value, plus the change from r²SCAN to HSE06 in self-consistent single points, in 64 sites at 520 eV with 2×2×2 k-points.", "known_error": "It missed 20 measured barriers in covalent semiconductors by 0.14 eV on average (at worst 0.76 too low).", "barrier_eV": 0.67}, {"method": "RPA+ on r²SCAN's orbitals", "program": "dft", "how": "r²SCAN's value, plus the change from r²SCAN to exact exchange with random-phase correlation and a local short-range correction, evaluated once on r²SCAN's orbitals. That is for the whole cell of 64 sites at 500 eV, without the cores' correlation, at the one k-point (½, ½, 0).", "known_error": "It missed 19 measured barriers in covalent semiconductors by 0.11 eV on average (at worst 0.78 too low). Another k-point moved its change by up to 0.24 eV in a test with a small gap, and by 0.03 or less in four others.", "doubts": ["Some of these results are doubtful; see the notes after them."], "barrier_eV": 0.6, "each_run_with_its_scf": ["36.2 minutes on 32 vCPUs, with 19 GiB", "30.5 minutes on 32 vCPUs, with 19 GiB"], "notes_on_the_results": {"doubts": ["r²SCAN's gap at that k-point is only 0.28 eV in one structure, and the RPA is unsure at small gaps."]}}, {"method": "RPA+ on HSE06's orbitals", "program": "dft", "how": "HSE06's value, plus the change from HSE06 to exact exchange with random-phase correlation and a local short-range correction, evaluated once on HSE06's orbitals. That is for the whole cell of 64 sites at 500 eV, without the cores' correlation, at the one k-point (½, ½, 0).", "known_error": "It missed 20 measured barriers in covalent semiconductors by 0.11 eV on average (at worst 0.77 too low). Other k-points moved its change by up to 0.05 eV in five hops in Si and Ge.", "barrier_eV": 0.66, "each_run_with_its_scf": ["19.4 minutes on 32 vCPUs, with 25 GiB", "58.9 minutes on 32 vCPUs, with 25 GiB"]}, {"method": "CCSD(T) embedded in RPA+", "program": "dft", "how": "The value in RPA+ on HSE06's orbitals, plus the change when coupled cluster with singles, doubles and perturbative triples replaces it for 32 electrons on and around 1 Ge, 3 Al and 1 As, in the same cell and at the same k-point. It keeps about 8 to 11 virtual natural orbitals for each occupied one, with an MP2 correction for more. The rest of the crystal stays in RPA+.", "known_error": "It missed 20 measured barriers in covalent semiconductors by 0.11 eV on average (at worst 0.73 too low). A larger region or more virtual orbitals moved it by up to 0.03 eV in five simple closed-shell hops.", "barrier_eV": 0.65, "each_run_with_its_scf_and_rpa": ["56.4 minutes on 32 vCPUs, with 33 GiB", "83.4 minutes on 32 vCPUs, with 33 GiB"]}], "warnings_in_those_runs": {"correlation_precision": "With these settings, the correlated method runs partly below double precision."}, "structures": {"about": "r²SCAN's places in the smaller cell, in Å, of the atoms near the change, at the minimum and then at the saddle, where like atoms are paired by nearness. The saddle needn't lie beside the minimum, so the arrows needn't show a single hop, and an atom's periodic image may be nearer to the guest than the place that is shown. A star marks CCSD(T)'s region.", "unit_cell_ang": [[5.678, 0.0, 0.0], [0.0, 5.678, 0.0], [0.0, 0.0, 5.678]], "supercell_ang": [[0.0, -11.356, 0.0], [-11.356, 0.0, 0.0], [0.0, 0.0, -11.356]], "atoms": ["Ge* 0.00 0.00 0.00 → -0.75 0.93 -0.85", "Al* -1.65 -1.61 -0.16 → -1.39 -1.31 -0.21", "As* 0.68 0.68 -2.23 → 0.92 0.73 -2.52", "Al* 1.84 1.84 -0.43 → 1.82 1.83 -0.47", "Al* -1.17 1.75 -3.34 → -1.13 1.83 -3.43", "As 0.23 -2.75 1.07 → 0.27 -2.60 1.00", "As -2.77 0.24 1.09 → -2.79 0.20 1.19", "Al 1.63 -1.09 2.31 → 1.67 -1.13 2.39", "As -2.58 3.09 -1.84 → -2.61 3.10 -1.87", "As 0.29 3.18 0.97 → 0.27 3.10 1.01", "Al -1.12 1.64 2.33 → -1.20 1.66 2.41"]}, "run_times": ["r²SCAN single point, in the DFT code, 2 runs (65 atoms): 42 s each on 16 vCPUs (Intel Xeon).", "HSE06 single point, in the DFT code, 2 runs (65 atoms): 192 to 197 s each on 16 vCPUs (Intel Xeon).", "RPA+ single point on r²SCAN's orbitals, in the DFT code, 2 runs (65 atoms): 1,833 to 2,172 s each on 32 vCPUs (Intel Xeon).", "RPA+ single point on HSE06's orbitals, in the DFT code, 2 runs (65 atoms): 1,164 to 3,536 s each on 32 vCPUs (AMD EPYC, Intel Xeon).", "CCSD(T) within RPA+ single point on HSE06's orbitals, in the DFT code, 2 runs (65 atoms): 3,386 to 5,007 s each on 32 vCPUs (Intel Xeon)."]}